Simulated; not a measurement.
{"title": "Sc dissolved in Ti₂AlN", "series": ["Guests in Ti₂AlN, on the Al site", "Guests in Ti₂AlN, on the Ti site", "Sc in conducting nitrides, on a metal's site"], "method": "Plane-wave PAW DFT in our DFT code, in a neutral periodic cell of the ideal crystal, of fixed size, at 0 K, with no zero-point energy or spin–orbit coupling. The learned potential PET-OMat-S 1.0 proposed starting structures, and gives none of the values. r²SCAN relaxed them with quicker settings: a 2×2×2 k-mesh, a smearing of 0.2 eV, coarser grids, larger cores for a host's late metals, and plane waves that fade out around 390 eV. r²SCAN's energies are single points at those structures, on a 6×6×5 mesh (interpolated from a coarser one) with that cutoff at 510 eV and a search for lower electronic and magnetic states, and are extrapolated from a smearing of 0.1 eV to none. PBEsol, RPBE and optB86b-vdW gave single points on the coarse mesh, with spin only where r²SCAN has moments and with those structures stretched to each one's own lattice, and take r²SCAN's correction for the mesh.", "definitions": "A solution energy is that of putting one guest atom in the crystal, and is positive where that costs energy. The guest comes from hexagonal close-packed Sc. A removed host atom joins its own pure element (hexagonal close-packed Ti; face-centred cubic Al; N₂ gas), so energies for different sites aren't for one equilibrium. A relaxation volume is by how much the defect would swell the crystal at a fixed shape (which the bulk modulus also assumes), from the cell's pressure. The strain energy is roughly what that swelling would take off the solution energy, and hasn't been taken off.", "known_errors": "These solution energies haven't been checked against measurements. In tests, a final mesh 1.6 times as dense moved 9 solution energies by 0.03 eV on average (0.9% of their size, and 0.06 eV at most). Cells of twice the size moved 15 solution energies by 0.05 eV on average (1.4% of their size, and 0.19 eV at most). VASP in our DFT code's place moved 9 solution energies by 0.01 eV on average (0.3% of their size, and 0.03 eV at most).", "host": {"name": "Ti₂AlN", "structure": "layered MAX phase", "space_group": "P6_3/mmc (194)", "r²SCAN lattice constants, Å": [2.977, 2.977, 13.621], "r²SCAN bulk modulus, GPa": 167, "supercell": "128 sites, at least 11.91 Å from their images", "formation energy, eV per atom": {"r²SCAN": -1.3, "PBEsol": -1.29, "RPBE": -1.07, "optB86b-vdW": -1.28}, "r²SCAN mean Bader charges, e": {"Ti": 1.36, "Al": -0.84, "N": -1.88}}, "sites": {"on the Ti site": {"solution energy, eV": {"against pure Ti": {"r²SCAN": 0.3, "PBEsol": 0.32, "RPBE": 0.29, "optB86b-vdW": 0.25}}, "agreement": "r²SCAN, PBEsol, RPBE and optB86b-vdW put it from 0.25 to 0.32 eV, a spread of 23% of r²SCAN's value.", "in r²SCAN": {"guest's nearest atoms' distances, Å": {"N": [2.15, 2.15, 2.16]}, "guest's Bader charge, e": 1.5, "guest's Bader volume, Å³": 9.8, "guest's moment, μB": 0.0, "relaxation volume, Å³": 5.5, "those distances in the perfect crystal, Å": {"N": [2.08, 2.08, 2.08]}, "guest's distance from the site, Å": 0.08, "largest move of a host atom, Å": 0.09, "strain energy of the fixed cell, eV": 0.01, "atoms around the guest (x y z from it, Å)": "N 0.00 1.75 1.26; N 1.51 -0.88 1.26; N -1.52 -0.88 1.26; Al 1.56 0.90 -2.20; Al 0.00 -1.80 -2.20; Al -1.56 0.90 -2.20; Ti 1.48 0.86 2.41; Ti -1.49 0.86 2.41; Ti -0.01 -1.72 2.41; Ti -3.00 0.00 0.09; Ti -1.50 -2.59 0.09; Ti -1.50 2.60 0.09; Ti 1.50 -2.59 0.09; Ti 1.50 2.60 0.09; Ti 3.00 0.00 0.09"}}, "on the Al site": {"solution energy, eV": {"against pure Al": {"r²SCAN": 1.14, "PBEsol": 1.17, "RPBE": 1.16, "optB86b-vdW": 1.16}}, "agreement": "r²SCAN, PBEsol, RPBE and optB86b-vdW put it from 1.14 to 1.17 eV, a spread of 3% of r²SCAN's value.", "in r²SCAN": {"guest's nearest atoms' distances, Å": {"Ti": [2.87, 2.87, 2.87, 2.87, 2.87, 2.88], "Al": [2.99, 2.99, 2.99, 2.99, 3.0, 3.0]}, "guest's moment, μB": 0.0, "relaxation volume, Å³": 6.8, "those distances in the perfect crystal, Å": {"Ti": [2.82, 2.82, 2.82, 2.82, 2.82, 2.82], "Al": [2.98, 2.98, 2.98, 2.98, 2.98, 2.98]}, "guest's distance from the site, Å": 0.01, "largest move of a host atom, Å": 0.06, "strain energy of the fixed cell, eV": 0.01, "atoms around the guest (x y z from it, Å)": "Ti -0.01 1.73 -2.29; Ti 1.50 -0.87 -2.29; Ti -0.01 1.73 2.29; Ti 1.50 -0.87 2.29; Ti -1.50 -0.87 -2.29; Ti -1.50 -0.87 2.29; Al 1.46 2.60 0.00; Al 2.98 -0.04 0.00; Al -1.47 2.60 0.00; Al 1.52 -2.58 0.00; Al -1.53 -2.58 0.00; Al -3.00 -0.04 0.00"}}}, "run_times": ["r²SCAN relaxation of the perfect supercell, in our DFT code (128 atoms): 70 s on 16 vCPUs (AMD EPYC).", "r²SCAN single points at the full cutoff, on the fine mesh with a search for lower electronic states, and on the coarse mesh, in our DFT code (128 atoms): 373 s on 32 vCPUs (AMD EPYC).", "single points in PBEsol, RPBE, optB86b-vdW, in our DFT code (128 atoms): 147 s on 8 vCPUs (AMD EPYC).", "relaxations of a reference crystal or molecule in each functional, in our DFT code, 10 runs (1 to 8 atoms): 6 to 39 s each on 8 vCPUs (AMD EPYC, Intel Xeon).", "a search for single sites' forms with the learned potential PET-OMat-S 1.0, which only proposes structures, 2 runs (128 atoms): 45 to 65 s each on 4 vCPUs (Intel Xeon).", "r²SCAN relaxations of one site, in our DFT code, 2 runs (128 atoms): 88 to 89 s each on 8 vCPUs (AMD EPYC 9755).", "r²SCAN single points at the full cutoff, on the fine mesh with a search for lower electronic states, and on the coarse mesh, in our DFT code, 2 runs (128 atoms): 38 to 42 s each on one H100.", "single points in PBEsol, RPBE, optB86b-vdW, in our DFT code, 2 runs (128 atoms): 11 to 12 s each on one H100."]}